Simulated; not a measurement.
{"reaction": "MoOCl4 + Si(O)(OSiH3)2 → MoO(OSiCl(OSiH3)2)Cl3", "site": "Si(O)(OSiH3)2 stands for a silanone, which is an Si=O. The surface is silica.", "what": "Addition across Si=O. It breaks Mo–Cl, and makes Mo–O and Si–Cl.", "about": "In area-selective deposition, unwanted growth often starts at a few sites or flaws of the surface that should stay bare. This is one first reaction at such a site, of a precursor, a fragment of one, an inhibitor, a co-reactant or a by-product. The second reactant is a small molecule that stands for one site of a surface, and its other groups only cap the bonds that would go on into the solid. It's free in the gas, so it lacks the solid's stiffness, crowding and neighbouring sites, and a cap that bends round and binds can set a value or a trend. Each molecule is taken as a monomer, though some dimerise, as many of Al's do. The entropies and rates are those of two free molecules, so they don't give a chance of sticking to a surface. The reaction was listed by rule, so the same pair may react faster in another way, and its molecules may never have been made. A complex may be held by a cap, and needn't be the lowest. Formulas show which atoms were joined at the start, and no multiple bonds.", "method": {"program": "PySCF 2.15.1, in Gaussian basis sets with density fitting. Elements beyond Kr have scalar-relativistic core potentials, and lighter ones no relativity.", "search": "The learned potential OrbMol-v2 searched each molecule's shapes, conformers and spins. It sought the path from random guesses with the bonds half made, and by drawing the free molecules together, and followed each saddle down on both sides. Isomers of one complex are taken to interconvert freely.", "structures": "The lowest few forms of each molecule and the lowest path's saddles were relaxed in ωB97X-D3(BJ), in def2-TZVP with def2-SVP on C and H. So were that path's intermediates, and the reactants' complex and the deepest one where the potential binds them by over 34 kJ/mol, in one whole spin. That functional also gave the harmonic vibrations (by finite differences), the dipoles, the Mayer bond orders and the Hirshfeld charges, whose free atoms are spherical, spin-restricted Hartree–Fock ones.", "energies": "Single points on those structures in def2-TZVPD, with no counterpoise correction. ωB97M-V is the main method, and each molecule has the spin that is lowest in it. Open shells are unrestricted, and so is a singlet saddle, pair's complex or molecule with a partly filled d shell, where ωB97X-D3(BJ) finds that lower. Those states were tested for stability only in that functional, from which the others start. The d⁰ molecules of Cr, Ru and Os were tested too, unless a doubt says otherwise, but are taken as open shells only where all four functionals prefer that by 8 kJ/mol or more, since exact exchange favours it. Other singlet molecules are restricted and untested. r²SCAN has no exact exchange, and usually puts barriers too low. Spin–orbit coupling is left out, but for the levels of free O, OH and halogen atoms, which are from separate first-order PBE0 runs in our DFT code.", "thermal_terms": "Ideal gases at 1 bar, of rigid rotors with unscaled harmonic vibrations, each in one conformer. The entropy of modes under about 100 cm⁻¹ is damped by Grimme's formula. All the methods share these terms.", "rates": "Transition-state theory from the free reactants over each saddle, with Eckart's tunnelling. That is in series with their meeting, as hard spheres 5 Å across, and with the products' parting, by detailed balance with such a meeting (or for a single product, with its falling apart at kT/h). They're forward rates, in the limit of high pressure, with any complex in a steady state. An error of 10 kJ/mol changes one eightfold at 300 °C. The shared entropies' error can be tenfold too, and isn't in the spread."}, "known_errors": ["Against measurements on small molecules, ωB97M-V missed three of our five marks. Its reaction enthalpies are off by 7 kJ/mol on average (8%) in 27 cases with no transition metal, which passed, and by 20 (24%) in 14 with one, which missed. Its 16 rates of abstraction are off threefold on average, which passed. Its 12 other rates are off twentyfold, and their changes between like cases by 106%, which missed. The worst are its only two of transition metals: Ti(NMe2)4 with NH3 is ten million times too slow, for no known reason, and Fe(CO)4 with H2, which changes spin, 20,000 times too fast. Its 20 activation energies are off by 7 kJ/mol (42%), which missed. In that order CCSD(T), which lacks that Ti case, is off by 6%, 16%, elevenfold, eightfold and 21%. Four more cases have no calculated rate. Nearly all the rates are of silanes and germanes, and none is of Mo, W, Ru, Rh or Ir, nor of an exchange between centres, a silylation, an addition to an oxo or a transfer of O.", "In 47 random cases with a rate, most of them small, a separate search from other random starts gave one over ten times higher in 1 (2%), by 300,000 times, and over ten times lower in 2.", "DFT refines only the potential's lowest saddle for a stage, unless that fails. ", "No site's model was checked against a measurement on a surface. So a small difference between two sites may be chance."], "molecules": {"MoOCl4": {"spin": "singlet", "reacting_bonds": ["Mo–Cl 2.27 Å, order 1.09"], "charges_e": ["Mo +0.82"], "dipole_D": 0.01, "symmetry_number": 4}, "Si(O)(OSiH3)2": {"spin": "singlet", "dipole_D": 2.97, "symmetry_number": 2}, "MoO(OSiCl(OSiH3)2)Cl3": {"spin": "singlet", "reacting_bonds": ["Mo–O 1.85 Å, order 0.97", "Si–Cl 2.05 Å, order 1.09"], "charges_e": ["Mo +0.86", "Si +0.55"], "dipole_D": 2.42, "symmetry_number": 1}}, "the_parted_bond_in_the_product": "Mo–Cl 3.18 Å, order 0.17", "reaction_enthalpy_at_298_K_kJ_mol": {"ωB97M-V": -311.6, "PW6B95-D3(BJ)": -306.7, "PBE0-D3(BJ)": -307.7, "r²SCAN-D4": -299.7, "range": "11.9 kJ/mol, 4% of their mean size", "signs": "agree"}, "of_which_zero_point_kJ_mol": 7.1, "reaction_entropy_at_298_K_J_mol_K": -190.0, "ωB97M-V_reaction_free_energy_at_1_bar_kJ_mol": {"100 °C": -240.3, "200 °C": -220.8, "300 °C": -201.6, "400 °C": -182.4}, "paths": [{"whole_spin": "singlet", "tries": 88, "path": "The lowest found. A lower one may exist.", "stages": [{"no_barrier": "On the potential the free reactants can fall together into the product with no barrier. ωB97X-D3(BJ) single points at 25 places on that approach, from +5 to -321 kJ/mol over those molecules in their lowest spins, show none over 4 kJ/mol, though one between two of them wouldn't show, and that functional and basis tend to bind more than ωB97M-V does."}], "lowest_complexes_found": [{"what": "the reactants' complex", "enthalpy_over_the_free_reactants_at_298_K_kJ_mol": {"ωB97M-V": -72.0, "PW6B95-D3(BJ)": -74.5, "PBE0-D3(BJ)": -71.5, "r²SCAN-D4": -67.4, "range": "7.1 kJ/mol, 10% of their mean size", "signs": "agree"}, "entropy_at_298_K_J_mol_K": -185.7, "parting": ["Mo–Cl 2.50 Å, order 0.69"], "forming": ["Mo–O 4.33 Å, order 0.00", "Si–Cl 2.24 Å, order 0.62"], "other_bonds_between_the_two": ["Mo–O 2.28 Å, order 0.26"], "charge_on_the_first_reactants_atoms_e": 0.34}]}], "rates": {"no_saddle": "The methods enter only by the reaction's free energy, so their agreement says nothing of the rate's error.", "°C": [100, 200, 300, 400], "log10_rate_constant_cm3_per_molecule_and_s": {"hard spheres": [-9.6, -9.6, -9.5, -9.5]}, "ωB97M-V_log10_chance_per_collision": [0.0, 0.0, 0.0, 0.0], "ωB97M-V_limited_at_300_°C_by": "the reactants' meeting, so this is only a ceiling, and the need to line up can make the real rate far lower"}, "doubts": ["Some of these results are doubtful; see the notes after them."], "notes_on_the_results": {"doubts": ["In the product the new group has bent back and binds the metal again (Mo–Cl 3.18 Å, order 0.17), which lowers its enthalpy and entropy. A surface may not allow that, unless it's by a neighbouring group of the site itself."]}, "run_times": ["search over shapes, conformers and spins, with the learned potential OrbMol-v2, 3 runs (6 to 18 atoms): 31 to 117 s each on 4 vCPUs (AMD EPYC).", "ωB97X-D3(BJ) relaxations and vibrations, and single points in four functionals, in PySCF, 2 runs (6 to 12 atoms): 326 to 532 s each on 8 vCPUs (AMD EPYC).", "ωB97X-D3(BJ) relaxations and vibrations, and single points in four functionals, in PySCF (18 atoms): 4,014 s on 32 vCPUs (AMD EPYC).", "search for a reaction's path, with the learned potential OrbMol-v2 (18 atoms): 426 s on 16 vCPUs (AMD EPYC).", "ωB97X-D3(BJ) single points along a path, in PySCF (18 atoms): 1,026 s on 32 vCPUs (AMD EPYC).", "ωB97X-D3(BJ) relaxation of a complex, its vibrations, and single points in four functionals, in PySCF (18 atoms): 2,926 s on 32 vCPUs (AMD EPYC)."]}